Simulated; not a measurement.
{"series": "Fe clusters on bare GaN(10-10)", "what_changes": "the number of atoms", "about": "These values are gathered from the members' own records, and the series may have further members that aren't given here. A pair of members is compared in the methods that have both. The methods disagree on it if two put it in opposite orders, each by more than any stated margin, and it's otherwise too close to tell if one is within that margin. Signs are counted likewise. A percentage is null where the mean size is within the margin. Agreement between methods doesn't show that they're right.", "quantities": [{"quantity": "binding of the last atom, against a lone adatom, in eV", "methods_and_checks": ["Slab DFT in our DFT code, on the lowest flat and heaped clusters that a search with learned potentials and DFT found. Each semilocal method relaxed those, and any hybrid's or VASP's values are single points. A positive binding is a gain. One that breaks or much stretches a bond of the slab counts as reacted, and is used only where no other was found, or where most clusters react. A cluster is heaped if an atom sits on top of others, or stands over 1.2 Å above one and clearly further from the slab, so an upright one counts. Any other is called flat, and can be tilted, puckered or even three-dimensional. Either may be a saddle. This method missed our own marks against measurements. In r²SCAN+rVV10, dimers' binding on metals had a median error of 47% (0.09 eV; always guessing the measured median gives 34%), too strong in 6 of 14, with the right sign in 10 of 11 changes over 0.1 eV. Lone atoms' binding, nearly all on metals, had a median error of 26% (0.53 eV; always guessing the measured median gives 15%), too strong in 21 of 26, with the right sign in 48 of 62 changes over 0.1 eV. Whether the flat cluster of six is the lower gave the observed wetting in 50 of 59 pairs, and wrongly said 'wets' in 9 and 'does not wet' in 0, while guessing that metals alone are wetted gets 50. No nitride, silica or passivated face was among these. The search can miss a form's lowest cluster, and the slab, its mesh or a sheet's cell can be too small. A search of twice the effort from another seed, on 25 random pairs whose surface mostly stays intact, ended over 0.1 eV lower for 8 of 129 structures and as much higher for 1 (by at most 1.2 eV, or 11% of that one's binding against free atoms). It found 6 forms that the first hadn't, and missed 3. With a denser mesh (and a metal one layer thicker) or a wider sheet, the binding per atom of 12 clusters of four against free atoms moved by at most 0.09 eV (2%). Heaped less flat moved by at most 0.11 eV (10% of its mean size), but for one case whose new search missed the lowest heap, by 2.0 eV."], "members": [{"member": "2 atoms", "note": "Its own record lists doubts.", "r²SCAN+rVV10": 0.59, "PBEsol": 1.73, "rev-vdW-DF2": 1.42, "HSE06+D3(BJ)": -0.29}, {"member": "3 atoms", "note": "Its own record lists doubts.", "r²SCAN+rVV10": 0.72, "PBEsol": 1.44, "rev-vdW-DF2": 1.11}, {"member": "4 atoms", "note": "Its flat form's atoms differ in height by 0.9 Å, so that form isn't a level layer. A reacted structure lies 0.5 eV lower in r²SCAN+rVV10. Its own record lists doubts.", "r²SCAN+rVV10": 1.02, "PBEsol": 1.36, "rev-vdW-DF2": 1.04}, {"member": "5 atoms", "note": "Its own record lists doubts.", "r²SCAN+rVV10": 1.22, "PBEsol": 1.91, "rev-vdW-DF2": 1.68}, {"member": "6 atoms", "note": "Its flat form's atoms differ in height by 1.0 Å, so that form isn't a level layer. Its own record lists doubts.", "r²SCAN+rVV10": 0.67, "PBEsol": 1.41, "rev-vdW-DF2": 1.12}], "agreement": {"margin": 0.05, "all methods": {"on_each_member's_sign": {"agree": 4, "disagree": 1}, "on_each_pair's_order": {"agree": 4, "disagree": 5, "too_close_to_tell": 1}}, "PBEsol against r²SCAN+rVV10": {"on_each_member's_sign": {"agree": 5, "disagree": 0}, "on_each_pair's_order": {"agree": 4, "disagree": 4, "too_close_to_tell": 2}, "mean_difference": 0.726, "mean_absolute_difference_as_percent_of_the_mean_size": 86.0, "mean_absolute_difference_in_changes_between_members_as_percent_of_their_mean_size": 102.5}, "rev-vdW-DF2 against r²SCAN+rVV10": {"on_each_member's_sign": {"agree": 5, "disagree": 0}, "on_each_pair's_order": {"agree": 4, "disagree": 5, "too_close_to_tell": 1}, "mean_difference": 0.43, "mean_absolute_difference_as_percent_of_the_mean_size": 50.9, "mean_absolute_difference_in_changes_between_members_as_percent_of_their_mean_size": 105.0}}}, {"quantity": "energy per atom over the bulk metal, in eV", "methods_and_checks": ["Slab DFT in our DFT code, on the lowest flat and heaped clusters that a search with learned potentials and DFT found. Each semilocal method relaxed those, and any hybrid's or VASP's values are single points. A positive binding is a gain. One that breaks or much stretches a bond of the slab counts as reacted, and is used only where no other was found, or where most clusters react. A cluster is heaped if an atom sits on top of others, or stands over 1.2 Å above one and clearly further from the slab, so an upright one counts. Any other is called flat, and can be tilted, puckered or even three-dimensional. Either may be a saddle. This method missed our own marks against measurements. In r²SCAN+rVV10, dimers' binding on metals had a median error of 47% (0.09 eV; always guessing the measured median gives 34%), too strong in 6 of 14, with the right sign in 10 of 11 changes over 0.1 eV. Lone atoms' binding, nearly all on metals, had a median error of 26% (0.53 eV; always guessing the measured median gives 15%), too strong in 21 of 26, with the right sign in 48 of 62 changes over 0.1 eV. Whether the flat cluster of six is the lower gave the observed wetting in 50 of 59 pairs, and wrongly said 'wets' in 9 and 'does not wet' in 0, while guessing that metals alone are wetted gets 50. No nitride, silica or passivated face was among these. The search can miss a form's lowest cluster, and the slab, its mesh or a sheet's cell can be too small. A search of twice the effort from another seed, on 25 random pairs whose surface mostly stays intact, ended over 0.1 eV lower for 8 of 129 structures and as much higher for 1 (by at most 1.2 eV, or 11% of that one's binding against free atoms). It found 6 forms that the first hadn't, and missed 3. With a denser mesh (and a metal one layer thicker) or a wider sheet, the binding per atom of 12 clusters of four against free atoms moved by at most 0.09 eV (2%). Heaped less flat moved by at most 0.11 eV (10% of its mean size), but for one case whose new search missed the lowest heap, by 2.0 eV."], "members": [{"member": "2 atoms", "note": "Its own record lists doubts.", "r²SCAN+rVV10": 1.72, "PBEsol": 1.95, "rev-vdW-DF2": 1.68}, {"member": "3 atoms", "note": "Its own record lists doubts.", "r²SCAN+rVV10": 1.57, "PBEsol": 1.75, "rev-vdW-DF2": 1.54}, {"member": "4 atoms", "note": "Its flat form's atoms differ in height by 0.9 Å, so that form isn't a level layer. A reacted structure lies 0.5 eV lower in r²SCAN+rVV10. Its own record lists doubts.", "r²SCAN+rVV10": 1.43, "PBEsol": 1.68, "rev-vdW-DF2": 1.49}, {"member": "5 atoms", "note": "Its own record lists doubts.", "r²SCAN+rVV10": 1.3, "PBEsol": 1.52, "rev-vdW-DF2": 1.34}, {"member": "6 atoms", "note": "Its flat form's atoms differ in height by 1.0 Å, so that form isn't a level layer. Its own record lists doubts.", "r²SCAN+rVV10": 1.31, "PBEsol": 1.5, "rev-vdW-DF2": 1.33}], "agreement": {"margin": 0.04, "all methods": {"on_each_member's_sign": {"agree": 5, "disagree": 0}, "on_each_pair's_order": {"agree": 9, "disagree": 0, "too_close_to_tell": 1}}, "PBEsol against r²SCAN+rVV10": {"on_each_member's_sign": {"agree": 5, "disagree": 0}, "on_each_pair's_order": {"agree": 9, "disagree": 0, "too_close_to_tell": 1}, "mean_difference": 0.214, "mean_absolute_difference_as_percent_of_the_mean_size": 14.6, "mean_absolute_difference_in_changes_between_members_as_percent_of_their_mean_size": 16.4}, "rev-vdW-DF2 against r²SCAN+rVV10": {"on_each_member's_sign": {"agree": 5, "disagree": 0}, "on_each_pair's_order": {"agree": 9, "disagree": 0, "too_close_to_tell": 1}, "mean_difference": 0.01, "mean_absolute_difference_as_percent_of_the_mean_size": 2.6, "mean_absolute_difference_in_changes_between_members_as_percent_of_their_mean_size": 24.5}}}, {"quantity": "heaped less flat, for the whole cluster (positive if flat is lower), in eV", "methods_and_checks": ["Slab DFT in our DFT code, on the lowest flat and heaped clusters that a search with learned potentials and DFT found. Each semilocal method relaxed those, and any hybrid's or VASP's values are single points. A positive binding is a gain. One that breaks or much stretches a bond of the slab counts as reacted, and is used only where no other was found, or where most clusters react. A cluster is heaped if an atom sits on top of others, or stands over 1.2 Å above one and clearly further from the slab, so an upright one counts. Any other is called flat, and can be tilted, puckered or even three-dimensional. Either may be a saddle. This method missed our own marks against measurements. In r²SCAN+rVV10, dimers' binding on metals had a median error of 47% (0.09 eV; always guessing the measured median gives 34%), too strong in 6 of 14, with the right sign in 10 of 11 changes over 0.1 eV. Lone atoms' binding, nearly all on metals, had a median error of 26% (0.53 eV; always guessing the measured median gives 15%), too strong in 21 of 26, with the right sign in 48 of 62 changes over 0.1 eV. Whether the flat cluster of six is the lower gave the observed wetting in 50 of 59 pairs, and wrongly said 'wets' in 9 and 'does not wet' in 0, while guessing that metals alone are wetted gets 50. No nitride, silica or passivated face was among these. The search can miss a form's lowest cluster, and the slab, its mesh or a sheet's cell can be too small. A search of twice the effort from another seed, on 25 random pairs whose surface mostly stays intact, ended over 0.1 eV lower for 8 of 129 structures and as much higher for 1 (by at most 1.2 eV, or 11% of that one's binding against free atoms). It found 6 forms that the first hadn't, and missed 3. With a denser mesh (and a metal one layer thicker) or a wider sheet, the binding per atom of 12 clusters of four against free atoms moved by at most 0.09 eV (2%). Heaped less flat moved by at most 0.11 eV (10% of its mean size), but for one case whose new search missed the lowest heap, by 2.0 eV."], "members": [{"member": "3 atoms", "note": "Its own record lists doubts.", "r²SCAN+rVV10": 1.04}, {"member": "4 atoms", "note": "Its flat form's atoms differ in height by 0.9 Å, so that form isn't a level layer. A reacted structure lies 0.5 eV lower in r²SCAN+rVV10. Its own record lists doubts.", "r²SCAN+rVV10": 0.51, "PBEsol": 0.13, "rev-vdW-DF2": 0.07, "HSE06+D3(BJ)": 0.92}, {"member": "5 atoms", "note": "Its own record lists doubts.", "r²SCAN+rVV10": 0.86, "PBEsol": 0.63, "rev-vdW-DF2": 0.67}, {"member": "6 atoms", "note": "Its flat form's atoms differ in height by 1.0 Å, so that form isn't a level layer. Its own record lists doubts.", "r²SCAN+rVV10": 0.2, "PBEsol": 0.16, "rev-vdW-DF2": 0.1, "HSE06+D3(BJ)": 0.69}], "agreement": {"margin": 0.05, "all methods": {"on_each_member's_sign": {"agree": 3, "disagree": 0}, "on_each_pair's_order": {"agree": 2, "disagree": 0, "too_close_to_tell": 1}}, "PBEsol against r²SCAN+rVV10": {"on_each_member's_sign": {"agree": 3, "disagree": 0}, "on_each_pair's_order": {"agree": 2, "disagree": 0, "too_close_to_tell": 1}, "mean_difference": -0.217, "mean_absolute_difference_as_percent_of_the_mean_size": 41.4, "mean_absolute_difference_in_changes_between_members_as_percent_of_their_mean_size": 51.5}, "rev-vdW-DF2 against r²SCAN+rVV10": {"on_each_member's_sign": {"agree": 3, "disagree": 0}, "on_each_pair's_order": {"agree": 2, "disagree": 0, "too_close_to_tell": 1}, "mean_difference": -0.243, "mean_absolute_difference_as_percent_of_the_mean_size": 46.5, "mean_absolute_difference_in_changes_between_members_as_percent_of_their_mean_size": 51.5}, "HSE06+D3(BJ) against r²SCAN+rVV10": {"on_each_member's_sign": {"agree": 2, "disagree": 0}, "on_each_pair's_order": {"agree": 1, "disagree": 0}, "mean_difference": 0.45, "mean_absolute_difference_as_percent_of_the_mean_size": 126.8, "mean_absolute_difference_in_changes_between_members_as_percent_of_their_mean_size": 25.8}}}]}